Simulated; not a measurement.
{"series": "Wet etching by H₃O⁺ (hydrolysis), with 3 further water molecules: In(OH)₂(H₂O) bound to a metal through O", "what_changes": "the group that leaves", "about": "These values are gathered from the members' own records, and the series may have further members that aren't given here. A pair of members is compared in the methods that have both. The methods disagree on it if two put it in opposite orders, each by more than any stated margin, and it's otherwise too close to tell if one is within that margin. Signs are counted likewise. A percentage is null where the mean size is within the margin. Agreement between methods doesn't show that they're right.", "quantities": [{"quantity": "the free-energy barrier at 25 °C, in kJ/mol, as the largest rise from the separate reactants, their complex or an intermediate", "methods_and_checks": ["Each cluster is a free molecule, whose name gives the bond that breaks after a dash, or as atoms 1 and 2 of its SMILES, and one step's rate isn't a film's etch rate. The functionals' values are def2-TZVPD single points by PySCF 2.15.1, in SMD water unless another continuum is named, on B3LYP-D4's structures, which a learned potential proposed, and with B3LYP-D4's vibrations. Any CCSD(T) is Psi4 1.11's DLPNO, with MP2's correction to the basis limit and ωB97M-V's solvation. The separate reactants are the cluster alone, and the etchant with its waters, each at 1 mol/L but for water, which is pure. Every method's barrier is along the path whose top is the lowest found by ωB97M-V, though it may start from a minimum beside that path, and every method's highest free energy is on that same path, which needn't be the lowest by the other methods. These calculations missed their check against measurements. ωB97M-V's barriers are 13 kJ/mol (17%) off on average for molecules in water, and order 49 of 53 clearly different pairs rightly, but its differences are about as far off as the measured ones are large. Against films' etch rates it's 27 kJ/mol (30%) off for Si, Ge and their compounds, and 44 (54%) too low for metals' oxides. It orders only 24 of 35 clear pairs of films rightly, and wrongly makes nitride faster than silica in dilute HF, and Ge slower than Si in H₂O₂.", "A metal starts with at most four neighbours here, fewer than it has in many solids, and so may react far more easily than its film. Its levels include its uptake of water, which is taken to be fast, so they aren't like for like with a nonmetal's. It can take up only the case's own few waters, which it shares with any second metal, so it may still have too few.", "Water's own path also runs in such a bath, so a barrier above water's doesn't mean that this etchant slows the step."], "members": [{"member": "In(OH)₂(H₂O)–OIn(OH)₂(H₂O)", "note": "Hydrolysis. The cluster's form has OH(In) and OH(In)(In) in place of the named form's O(In)(In) and OH₂(In), since none was found that is clearly lower by ωB97M-V.", "ωB97M-V": 43.7, "PBE0-D3(BJ)": 46.9, "r²SCAN-D4": 43.2, "LC-ωPBE-D3(BJ)": 44.5, "ωB97M-V in C-PCM": 40.7}, {"member": "In(OH)₂(H₂O)–OZn(OH)(H₂O)₂", "note": "Hydrolysis. The cluster's form has OH(In) and OH(In)(Zn) in place of the named form's O(In)(Zn) and OH₂(In), since none was found that is clearly lower by ωB97M-V.", "ωB97M-V": 38.8, "PBE0-D3(BJ)": 30.6, "r²SCAN-D4": 30.7, "LC-ωPBE-D3(BJ)": 33.7, "ωB97M-V in C-PCM": 38.7}], "agreement": {"margin": 4.0, "all methods": {"on_each_member's_sign": {"agree": 2, "disagree": 0}, "on_each_pair's_order": {"agree": 0, "disagree": 0, "too_close_to_tell": 1}}, "PBE0-D3(BJ) against ωB97M-V": {"on_each_member's_sign": {"agree": 2, "disagree": 0}, "on_each_pair's_order": {"agree": 1, "disagree": 0}, "mean_difference": -2.5, "mean_absolute_difference_as_percent_of_the_mean_size": 13.8, "mean_absolute_difference_in_changes_between_members_as_percent_of_their_mean_size": 232.7}, "r²SCAN-D4 against ωB97M-V": {"on_each_member's_sign": {"agree": 2, "disagree": 0}, "on_each_pair's_order": {"agree": 1, "disagree": 0}, "mean_difference": -4.3, "mean_absolute_difference_as_percent_of_the_mean_size": 10.4, "mean_absolute_difference_in_changes_between_members_as_percent_of_their_mean_size": 155.1}, "LC-ωPBE-D3(BJ) against ωB97M-V": {"on_each_member's_sign": {"agree": 2, "disagree": 0}, "on_each_pair's_order": {"agree": 1, "disagree": 0}, "mean_difference": -2.15, "mean_absolute_difference_as_percent_of_the_mean_size": 7.2, "mean_absolute_difference_in_changes_between_members_as_percent_of_their_mean_size": 120.4}, "ωB97M-V in C-PCM against ωB97M-V": {"on_each_member's_sign": {"agree": 2, "disagree": 0}, "on_each_pair's_order": {"agree": 0, "disagree": 0, "too_close_to_tell": 1}, "mean_difference": -1.55, "mean_absolute_difference_as_percent_of_the_mean_size": 3.8, "mean_absolute_difference_in_changes_between_members_as_percent_of_their_mean_size": 59.2}}}, {"quantity": "the path's highest free energy above the separate reactants at 25 °C, in kJ/mol", "methods_and_checks": ["Each cluster is a free molecule, whose name gives the bond that breaks after a dash, or as atoms 1 and 2 of its SMILES, and one step's rate isn't a film's etch rate. The functionals' values are def2-TZVPD single points by PySCF 2.15.1, in SMD water unless another continuum is named, on B3LYP-D4's structures, which a learned potential proposed, and with B3LYP-D4's vibrations. Any CCSD(T) is Psi4 1.11's DLPNO, with MP2's correction to the basis limit and ωB97M-V's solvation. The separate reactants are the cluster alone, and the etchant with its waters, each at 1 mol/L but for water, which is pure. Every method's barrier is along the path whose top is the lowest found by ωB97M-V, though it may start from a minimum beside that path, and every method's highest free energy is on that same path, which needn't be the lowest by the other methods. These calculations missed their check against measurements. ωB97M-V's barriers are 13 kJ/mol (17%) off on average for molecules in water, and order 49 of 53 clearly different pairs rightly, but its differences are about as far off as the measured ones are large. Against films' etch rates it's 27 kJ/mol (30%) off for Si, Ge and their compounds, and 44 (54%) too low for metals' oxides. It orders only 24 of 35 clear pairs of films rightly, and wrongly makes nitride faster than silica in dilute HF, and Ge slower than Si in H₂O₂.", "A metal starts with at most four neighbours here, fewer than it has in many solids, and so may react far more easily than its film. Its levels include its uptake of water, which is taken to be fast, so they aren't like for like with a nonmetal's. It can take up only the case's own few waters, which it shares with any second metal, so it may still have too few.", "Water's own path also runs in such a bath, so a barrier above water's doesn't mean that this etchant slows the step."], "members": [{"member": "In(OH)₂(H₂O)–OIn(OH)₂(H₂O)", "ωB97M-V": -52.9, "PBE0-D3(BJ)": -34.5, "r²SCAN-D4": -58.8, "LC-ωPBE-D3(BJ)": -43.6, "ωB97M-V in C-PCM": -77.9}, {"member": "In(OH)₂(H₂O)–OZn(OH)(H₂O)₂", "ωB97M-V": -20.3, "PBE0-D3(BJ)": -10.8, "r²SCAN-D4": -29.3, "LC-ωPBE-D3(BJ)": -9.2, "ωB97M-V in C-PCM": -37.8}], "agreement": {"margin": 4.0, "all methods": {"on_each_member's_sign": {"agree": 2, "disagree": 0}, "on_each_pair's_order": {"agree": 1, "disagree": 0}}, "PBE0-D3(BJ) against ωB97M-V": {"on_each_member's_sign": {"agree": 2, "disagree": 0}, "on_each_pair's_order": {"agree": 1, "disagree": 0}, "mean_difference": 13.9, "mean_absolute_difference_as_percent_of_the_mean_size": 38.1, "mean_absolute_difference_in_changes_between_members_as_percent_of_their_mean_size": 27.3}, "r²SCAN-D4 against ωB97M-V": {"on_each_member's_sign": {"agree": 2, "disagree": 0}, "on_each_pair's_order": {"agree": 1, "disagree": 0}, "mean_difference": -7.45, "mean_absolute_difference_as_percent_of_the_mean_size": 20.4, "mean_absolute_difference_in_changes_between_members_as_percent_of_their_mean_size": 9.5}, "LC-ωPBE-D3(BJ) against ωB97M-V": {"on_each_member's_sign": {"agree": 2, "disagree": 0}, "on_each_pair's_order": {"agree": 1, "disagree": 0}, "mean_difference": 10.2, "mean_absolute_difference_as_percent_of_the_mean_size": 27.9, "mean_absolute_difference_in_changes_between_members_as_percent_of_their_mean_size": 5.5}, "ωB97M-V in C-PCM against ωB97M-V": {"on_each_member's_sign": {"agree": 2, "disagree": 0}, "on_each_pair's_order": {"agree": 1, "disagree": 0}, "mean_difference": -21.2, "mean_absolute_difference_as_percent_of_the_mean_size": 58.1, "mean_absolute_difference_in_changes_between_members_as_percent_of_their_mean_size": 23.0}}}]}